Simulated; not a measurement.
{"formula": "Sr3Au9Ge2", "space_group": "Pnnm", "property": "Bader charges", "method": {"name": "r²SCAN, with Bader's analysis of the density", "program": "our DFT code", "known_error": "In our tests on over 100 crystals, our DFT code's and VASP's mean charges of an element differed by 0.01 e in the median, and by about 0.3 e at most, in perchlorates, where our DFT code's match a calculation with all the electrons."}, "notes": ["Sites are numbered by element in the order of the structure's list, and are given only where an element's atoms differ by 0.05 e or more.", "A Bader charge is not an oxidation state: in a salt it's usually smaller, and in an alloy it also counts how the atoms share the space.", "Our own script averages the atoms' charges, and gives any maximum of the density on a bond between two like atoms of a non-metal or metalloid to those atoms.", "Electrons between the atoms, as in an electride, count as an atom's unless the density has a maximum there.", "The values leave out spin–orbit coupling."], "values": {"mean_charges_e": {"Sr": 1.46, "Au": -0.53, "Ge": 0.2}, "charges_of_unlike_sites_e": {"Au1": -0.38, "Au2": -0.43, "Au3": -0.62, "Au4": -0.53, "Au5": -0.63}, "mean_basin_volumes_Å3": {"Sr": 17.7, "Au": 23.8, "Ge": 17.6}}, "structure": {"cell": {"a": 9.63, "b": 13.807, "c": 4.557}, "sites": [["Sr", "2a", 0, 0, 0], ["Sr", "4g", 0.0056, 0.3159, 0], ["Au", "2d", 0, 0.5, 0.5], ["Au", "4g", 0.2228, 0.5017, 0], ["Au", "4g", 0.2633, 0.1321, 0], ["Au", "4g", 0.2762, 0.8672, 0], ["Au", "4g", 0.3992, 0.3391, 0], ["Ge", "4g", 0.3395, 0.6834, 0]], "relaxed_in": "r²SCAN", "starting_structure": "a guess, made by putting other elements into another crystal's structure, and relaxing or resizing it with learned potentials"}, "ground_state": {"method": "r²SCAN", "program": "our DFT code", "energy_above_hull_meV_per_atom": 5, "magnetic_order": "none"}, "run_times": {"this_property": ["Our DFT code, r²SCAN single point with Bader charges (28 atoms, 162 k-points): 61 s on 16 vCPUs (Intel Xeon)."]}}